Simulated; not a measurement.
{"material": "amorphous Mg₅₂Al₃₄Si₁₄ oxide", "family": "silicate, aluminate and oxynitride glasses", "design": {"Al": 34, "Mg": 52, "Sr": 0, "La": 0, "Y": 0, "Sc": 0, "Ta": 0, "Ti": 0, "nitrogen": 0}, "nominal_atomic_percent": {"Mg": 22.51, "Al": 14.72, "Si": 6.06, "O": 56.71}, "method": "One small cell of this glass, which a learned potential quenched from the melt. r²SCAN in the DFT code relaxed the atoms without spin, in a cell whose volume the potential had set, and HSE06 was run on the result. A gap lies between a cell's highest filled and lowest empty levels at Γ, so tail and defect states count. The formation energy is from the elements' crystals and O₂ and N₂ molecules, with no correction. The quench is many orders of magnitude faster than any real melt's, and the glass has no hydrogen or pores, so a deposited film may be denser or lighter. This composition may crystallise or unmix when it is really melted.", "check_against_measurements": "None of these values has been checked against measurements.", "atoms_in_the_cell": {"Al": 12, "Mg": 18, "O": 46, "Si": 5}, "shows_crystalline_order": false, "formation_energy_ev_per_atom": -2.956, "r2scan_gap_ev": 3.787, "hse06_gap_ev": 4.827, "relaxation": {"converged": true, "steps": 5, "energy_change_ev": -0.081, "largest_force_left_ev_per_angstrom": 0.038}, "structure_from_the_learned_potential": {"cubic_cell_side_angstrom": 9.867, "positions_angstrom": {"Al": [[1.357, 0.05, 8.482], [3.41, 2.325, 0.631], [3.691, 8.051, 8.458], [8.764, 1.433, 6.139], [0.517, 2.418, 0.653], [8.46, 0.377, 9.386], [3.694, 3.982, 5.315], [1.113, 9.077, 4.283], [1.353, 3.953, 3.159], [4.05, 6.834, 5.743], [8.489, 7.022, 0.355], [4.728, 7.169, 2.586]], "Mg": [[8.412, 4.545, 8.046], [3.318, 5.607, 0.729], [3.442, 1.556, 3.276], [0.657, 6.629, 2.467], [0.988, 5.823, 5.669], [6.546, 9.155, 7.455], [7.338, 3.025, 0.346], [0.998, 3.244, 8.028], [5.761, 2.07, 5.484], [7.073, 1.234, 3.148], [3.806, 1.028, 7.721], [4.338, 9.461, 5.067], [9.378, 8.541, 6.421], [2.449, 9.018, 1.323], [6.179, 9.133, 0.534], [1.495, 1.671, 5.533], [5.916, 6.202, 8.598], [8.659, 3.861, 4.901]], "O": [[2.0, 3.066, 9.762], [4.529, 2.17, 9.147], [8.276, 0.495, 7.581], [7.214, 1.047, 0.569], [6.185, 8.071, 2.138], [5.11, 5.496, 2.231], [7.978, 8.583, 9.634], [7.613, 7.796, 6.583], [8.547, 7.023, 2.127], [2.53, 0.271, 4.565], [5.209, 1.017, 3.901], [0.306, 0.705, 9.768], [2.934, 9.488, 9.083], [4.374, 3.198, 6.794], [7.958, 9.344, 3.531], [7.64, 2.137, 4.99], [3.617, 8.193, 6.714], [6.778, 3.304, 2.264], [0.466, 2.68, 2.348], [1.15, 8.519, 2.646], [0.028, 0.311, 5.356], [7.975, 5.18, 6.163], [9.78, 2.879, 6.373], [9.206, 3.167, 9.402], [3.68, 7.543, 1.274], [7.09, 6.786, 4.231], [4.56, 4.837, 9.07], [4.36, 7.621, 4.225], [2.456, 3.072, 4.412], [2.657, 6.668, 8.845], [7.635, 5.817, 9.337], [5.299, 0.505, 6.618], [4.143, 3.165, 1.981], [0.232, 4.89, 4.129], [5.156, 3.861, 4.341], [0.353, 6.726, 0.201], [2.015, 5.209, 2.158], [2.96, 0.945, 1.525], [0.573, 5.489, 7.679], [2.955, 5.488, 5.689], [5.412, 8.136, 8.826], [5.58, 6.199, 6.456], [0.693, 8.286, 8.014], [1.874, 1.379, 7.44], [6.659, 3.459, 8.295], [0.7, 7.634, 5.189]], "Si": [[7.087, 6.47, 5.822], [7.531, 7.885, 3.08], [1.055, 6.753, 8.618], [5.367, 3.973, 2.7], [5.049, 3.497, 8.308]]}}, "structure_relaxed_by_dft": {"cubic_cell_side_angstrom": 9.867, "positions_angstrom": {"Al": [[1.348, 0.051, 8.467], [3.416, 2.312, 0.643], [3.682, 8.048, 8.454], [8.765, 1.442, 6.157], [0.511, 2.417, 0.655], [8.466, 0.339, 9.396], [3.7, 4.002, 5.299], [1.098, 9.089, 4.245], [1.366, 3.957, 3.144], [4.047, 6.842, 5.735], [8.495, 6.996, 0.38], [4.758, 7.167, 2.584]], "Mg": [[8.396, 4.55, 8.048], [3.314, 5.629, 0.748], [3.46, 1.541, 3.28], [0.652, 6.641, 2.588], [0.967, 5.824, 5.662], [6.555, 9.167, 7.458], [7.313, 3.009, 0.331], [0.991, 3.239, 8.05], [5.758, 2.069, 5.499], [7.057, 1.214, 3.185], [3.807, 1.024, 7.744], [4.325, 9.463, 5.065], [9.376, 8.531, 6.387], [2.465, 9.002, 1.319], [6.171, 9.113, 0.537], [1.497, 1.674, 5.521], [5.937, 6.226, 8.585], [8.645, 3.874, 4.902]], "O": [[1.996, 3.035, 9.768], [4.532, 2.198, 9.147], [8.284, 0.484, 7.59], [7.199, 1.033, 0.531], [6.206, 8.082, 2.154], [5.127, 5.492, 2.22], [7.972, 8.553, 9.642], [7.619, 7.785, 6.623], [8.565, 7.011, 2.155], [2.519, 0.274, 4.555], [5.214, 1.007, 3.92], [0.307, 0.703, 9.763], [2.922, 9.487, 9.076], [4.355, 3.202, 6.785], [7.982, 9.349, 3.531], [7.641, 2.137, 5.002], [3.61, 8.197, 6.709], [6.754, 3.257, 2.257], [0.521, 2.644, 2.351], [1.163, 8.533, 2.617], [0.03, 0.322, 5.375], [7.966, 5.181, 6.17], [9.772, 2.898, 6.396], [9.201, 3.182, 9.42], [3.725, 7.548, 1.254], [7.103, 6.818, 4.251], [4.575, 4.857, 9.057], [4.345, 7.622, 4.214], [2.465, 3.075, 4.415], [2.641, 6.668, 8.834], [7.623, 5.796, 9.362], [5.293, 0.507, 6.635], [4.108, 3.183, 1.995], [0.231, 4.875, 4.124], [5.163, 3.862, 4.335], [0.356, 6.73, 0.19], [2.012, 5.238, 2.169], [3.043, 0.907, 1.53], [0.547, 5.514, 7.658], [2.944, 5.5, 5.676], [5.405, 8.143, 8.812], [5.58, 6.218, 6.452], [0.697, 8.297, 7.976], [1.875, 1.382, 7.433], [6.649, 3.45, 8.255], [0.647, 7.617, 5.109]], "Si": [[7.088, 6.482, 5.83], [7.552, 7.896, 3.085], [1.042, 6.764, 8.606], [5.363, 3.967, 2.691], [5.043, 3.515, 8.293]]}}, "run_times": ["a learned potential's quench at 7 K/ps in LAMMPS, 4 melts to a run, 4 runs (397 to 402 atoms): 4,636 to 4,714 s each on 4 vCPUs (AMD EPYC).", "a learned potential's quench of 6 small cells in LAMMPS (81 atoms): 244 s on 4 vCPUs (AMD EPYC).", "r²SCAN relaxation, 6 runs (81 to 83 atoms): 12 to 79 s each on 16 vCPUs (AMD EPYC).", "r²SCAN single point, 6 runs (81 to 83 atoms): 5 to 16 s each on 16 vCPUs (AMD EPYC, Intel Xeon).", "HSE06 single point, 6 runs (81 to 83 atoms): 14 to 31 s each on 16 vCPUs (AMD EPYC, Intel Xeon)."]}